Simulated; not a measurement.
{"property": "cleavage", "host": "ZnSe", "host_structure": "zinc-blende", "plane": "(1 1 1)", "series": ["The cleavage of zinc-blende ZnSe", "The cleavage of zinc-blende crystals on (1 1 1)"], "definition": "The work of separation is the energy to part the crystal at a cut, per unit area, and so is the sum of the two new faces' energies. The rigid one moves the two sides apart with no atom relaxed, and the traction is its slope with the opening. The cut is the one with the lowest relaxed work that was found in the plane's own cell, and the lowest work also counts any wider cell that was searched. Griffith's toughness is the stress intensity at which a sharp mode-I crack on this plane releases the lowest work, by anisotropic elasticity in plane strain. It is given as a range over the directions of the crack's front. It leaves out lattice trapping and plastic flow, so a ductile metal's real toughness is far higher. The z axis is the plane's normal, so a slab's upper face is (1 1 1).", "method": "r²SCAN in VASP 6.6.1 (a patched build), on 12 atoms that are 19.6 Å thick, in a cell of 4.01 × 4.01 Å at 60°, with about 12.5 Å of vacuum once they're apart. The learned potential PET-MAD ranked 3 cuts of the plane's own cell, and searched the lowest for other forms, in 62 relaxations from shakes and bursts of heat. It searched 1 doubled cell and the 2×2 one likewise, for reconstructions and stepped cuts, in 3538 more. r²SCAN then relaxed the starts that are listed, and every value and structure here is DFT's. No atom was added or removed, and a reconstruction of a longer period would be missed. Proposed forms in which a layer peels off were left out, since in a metastable crystal they begin another phase. So were clean faces on which the search's heat or hard shakes had put an atom on another element's site, or sunk one metal below another, which takes diffusion. The slab's middle, with 4 of its atoms, was held as in the crystal. The rest was relaxed on 36 k-points, and the energy is on 81 k-points, with Gaussian smearing of 0.1 eV and, where its faces differ, a dipole correction. A relaxation had that only if the slab has a gap and its two vacuum levels differ by over 1 eV. The closed cell has the same points in the plane, and its cut was opened by lengthening its third vector, with fewer points along that as it opens. All values are from plane waves to 600 eV and the PAW datasets Zn_GW and Se_GW. Stresses were corrected for the basis's Pulay stress. Moments, parallel on each face, were tried on the atoms that lose bonds, in the rigid cut and in any low slab with a gap under 0.6 eV. A magnetic state is given if it's over 4 meV lower, so where moments are just setting in, a traction can be too high by a few per cent of the peak. PBEsol and r²SCAN+rVV10 repeated the key energies, and the traction at r²SCAN's peak, as single points on its structures, strained to their own lattices, but for r²SCAN+rVV10, which is on r²SCAN's. HSE06 repeated the relaxed work on the unstrained structures and 16 k-points, with r²SCAN's change to the finer mesh added. The other functionals had the starting moments of r²SCAN's magnetic states, and tried no others. Bader's charges are from critic2. Neighbours are listed out to 2.99 Å, or to 1.22 times the nearest one's distance if that is more, and gaps are those on the k-mesh. There is no spin–orbit coupling, zero-point motion or temperature.", "known_errors": "On the cases calculated so far, the main method missed its check against published measurements, most of them taken from abstracts or at second hand: Griffith's toughness was off by 31% (0.18 MPa√m) at the median of 37 measured planes of brittle crystals, and too low in 25, and the order was right in 92% of the pairs whose measurements differ by over 30%. The plane of lowest toughness was one that is seen to cleave most readily in 36 of 47 crystals. In a sample of planes, a finer k-mesh or a thicker slab moved the work by under 1%, but by 3% where a face reconstructs deeply. Single points in a second code, our DFT code, on the same structures gave most works within 2%, and all within about 4%. With dispersion a slab still attracts its images: twice the vacuum raised such functionals' works by up to 0.013 J/m², which is 3% of a layered crystal's. A harder search of the wider cells was then added wherever a wider form competes, except in metallic elements, but such a plane may have a still lower one. The traction is that of the cut of the lowest rigid work, and on the learned potential another cut's peak is over 10% lower in 4% of planes.", "doubts": ["Some of these results are doubtful; see the notes after them."], "rigid_work_of_separation_J_per_m2": {"r2SCAN": 2.64, "PBEsol": 2.47, "r2SCAN+rVV10": 2.87}, "relaxed_work_of_separation_J_per_m2": {"r2SCAN": 2.56, "PBEsol": 2.36, "r2SCAN+rVV10": 2.8, "HSE06": 2.6}, "relaxed_work_of_separation_in_a_wider_cell_J_per_m2": {"r2SCAN": 1.212, "PBEsol": 1.16, "r2SCAN+rVV10": 1.447, "HSE06": 1.113}, "agreement_on_the_lowest_work": "The methods span 0.334 J/m², or 27% of their mean size.", "peak_traction_GPa": {"r2SCAN": 13.7, "PBEsol": 13.5, "r2SCAN+rVV10": 14.4}, "agreement_on_the_traction": "The methods span 0.9 GPa, or 6% of their mean size.", "opening_at_the_peak_r2SCAN_ang": 0.6, "Griffith_toughness_r2SCAN_MPa_sqrt_m": [0.326, 0.331], "stiffness_along_the_normal_r2SCAN_GPa": 120, "cut": {"bonds_broken_in_the_cell": "1 Zn–Se of 2.45 Å", "outermost_atoms": "1 Zn on the upper face and 1 Se on the lower", "gap_between_its_atomic_planes_ang": 2.45, "bonds_broken_per_nm2": 7.2, "rigid_work_per_broken_bond_r2SCAN_eV": 2.29}, "perfect_crystal_r2SCAN": {"space_group": "F-43m (216)", "conventional_cell_to_which_the_indices_refer": {"a_ang": 5.668}, "gap_eV": 1.85, "atoms": [{"element": "Se", "neighbours_ang": "4 Zn at 2.454", "bader_charge_e": -0.82}, {"element": "Zn", "neighbours_ang": "4 Se at 2.454", "bader_charge_e": 0.82}]}, "rigid_opening_r2SCAN": {"columns": ["opening_ang", "energy_J_per_m2", "traction_GPa", "gap_eV", "largest_moment_muB"], "rows": ["0 | 0.0 | 0.02 | 1.85 | –", "0.15 | 0.063 | 7.65 | 1.75 | –", "0.3 | 0.211 | 11.6 | 1.56 | –", "0.45 | 0.4 | 13.4 | 1.3 | –", "0.6 | 0.604 | 13.7 | 1.02 | –", "0.8 | 0.877 | 13.4 | 0.64 | –", "1.05 | 1.196 | 12.1 | 0.19 | –", "1.4 | 1.574 | 9.55 | 0.0 | –", "1.9 | 1.963 | 5.93 | 0.0 | –", "2.6 | 2.25 | 2.81 | 0.0 | –", "3.6 | 2.433 | 0.94 | 0.0 | –", "apart | 2.64 | – | 0.0 | 0.09"]}, "starts_on_the_coarser_mesh_r2SCAN": [{"start": "the rigid cut", "work_J_per_m2": 2.56, "ended": "as the one given"}, {"start": "a shake of the best", "work_J_per_m2": 2.56}, {"start": "the potential's lowest", "cells": 4, "cut": "another, which is stepped", "work_J_per_m2": 1.21, "ended": "as the one given"}, {"start": "the potential's lowest", "cells": 4, "cut": "another, which is stepped", "work_J_per_m2": 1.62}, {"start": "the potential's lowest", "cells": 4, "work_J_per_m2": 2.13}, {"start": "a shake of the best", "cells": 4, "cut": "another, which is stepped", "work_J_per_m2": 1.21}], "relaxed_slab_r2SCAN": {"slab_gap_eV": 0.0, "work_function_eV": {"upper_face": 2.6, "lower_face": 7.06}, "outermost_atoms_of_the_upper_face": [{"element": "Zn", "depth_ang": 0.0, "moved_outwards_ang": -0.13, "moved_sideways_ang": 0.0, "neighbours_ang": "3 Se at 2.377", "bader_charge_e": 0.66}, {"element": "Se", "depth_ang": 0.54, "moved_outwards_ang": 0.14, "moved_sideways_ang": 0.0, "neighbours_ang": "3 Zn at 2.377, 1 Zn at 2.597", "bader_charge_e": -0.79}], "outermost_atoms_of_the_lower_face": [{"element": "Se", "depth_ang": 0.0, "moved_outwards_ang": 0.1, "moved_sideways_ang": 0.0, "neighbours_ang": "3 Zn at 2.457", "bader_charge_e": -0.66}, {"element": "Zn", "depth_ang": 0.83, "moved_outwards_ang": 0.09, "moved_sideways_ang": 0.0, "neighbours_ang": "3 Se at 2.457, 1 Se at 2.539", "bader_charge_e": 0.79}], "structure": {"cell_ang": [[4.008, 0.0, 0.0], [2.004, 3.471, 0.0], [0.0, 0.0, 29.7]], "atoms_ang": ["Se 2.004 1.157 6.153", "Zn 4.008 2.314 6.980", "Se 4.008 2.314 9.519", "Zn 6.011 3.471 10.258", "Se 6.011 3.471 12.794", "Zn 8.015 4.628 13.613", "Se 8.015 4.628 16.067", "Zn 10.019 5.785 16.885", "Se 10.019 5.785 19.417", "Zn 12.023 6.941 20.157", "Se 12.023 6.941 22.754", "Zn 14.027 8.098 23.297"]}}, "slab_in_the_wider_cell_r2SCAN": {"cell": "8.02 × 8.02 Å at 60°", "sort": "a stepped cut, which shares the atoms otherwise between the sides", "slab_gap_eV": 1.15, "ionisation_energy_of_the_highest_filled_level_which_may_be_a_surface_state_eV": {"upper_face": 5.34, "lower_face": 5.63}, "outermost_atoms_of_the_upper_face": [{"element": "Zn", "depth_ang": 0.0, "neighbours_ang": "2 Se at 2.349, 1 Se at 2.480", "bader_charge_e": 0.76}, {"element": "Se", "depth_ang": 0.06, "neighbours_ang": "2 Zn at 2.349, 1 Zn at 2.463", "bader_charge_e": -0.72}, {"element": "Se", "depth_ang": 0.1, "neighbours_ang": "3 Zn at 2.479, 1 Zn at 2.500", "bader_charge_e": -0.84}], "outermost_atoms_of_the_lower_face": [{"element": "Zn", "depth_ang": 0.0, "neighbours_ang": "3 Se at 2.391", "bader_charge_e": 0.82}, {"element": "Se", "depth_ang": 0.72, "neighbours_ang": "3 Zn at 2.397", "bader_charge_e": -0.77}, {"element": "Se", "depth_ang": 0.81, "neighbours_ang": "1 Zn at 2.392, 1 Zn at 2.488, 2 Zn at 2.545", "bader_charge_e": -0.85}, {"element": "Se", "depth_ang": 0.82, "neighbours_ang": "1 Zn at 2.391, 1 Zn at 2.491, 2 Zn at 2.549", "bader_charge_e": -0.85}, {"element": "Se", "depth_ang": 0.83, "neighbours_ang": "1 Zn at 2.390, 1 Zn at 2.492, 2 Zn at 2.549", "bader_charge_e": -0.85}], "structure": {"cell_ang": [[8.015, 0.0, 0.0], [4.008, 6.941, 0.0], [0.0, 0.0, 32.1]], "atoms_ang": ["Zn 2.013 3.479 7.831", "Zn 6.021 5.792 9.380", "Zn 7.894 2.246 9.597", "Zn 10.042 5.953 9.592", "Se 2.017 1.234 8.655", "Se 3.963 4.600 8.646", "Se 6.028 1.168 8.546", "Se 8.090 4.607 8.657", "Zn 4.162 2.247 9.593", "Zn 8.019 6.943 12.796", "Zn 10.026 3.475 12.797", "Zn 12.046 6.937 12.794", "Se 4.019 2.320 12.021", "Se 6.025 5.793 11.862", "Se 8.020 2.317 12.025", "Se 10.031 5.792 12.021", "Zn 6.018 3.493 12.794", "Zn 10.019 8.098 16.067", "Zn 12.023 4.628 16.067", "Zn 14.027 8.098 16.067", "Se 6.011 3.471 15.249", "Se 8.015 6.941 15.249", "Se 10.019 3.471 15.249", "Se 12.023 6.941 15.249", "Zn 8.015 4.628 16.067", "Zn 12.023 9.256 19.329", "Zn 14.026 5.783 19.330", "Zn 16.029 9.256 19.329", "Se 8.015 4.628 18.521", "Se 10.019 8.098 18.521", "Se 12.023 4.628 18.521", "Se 14.027 8.098 18.521", "Zn 10.019 5.783 19.361", "Zn 14.002 10.385 22.653", "Zn 15.994 6.934 22.654", "Zn 18.007 10.396 22.571", "Se 10.005 5.777 21.816", "Se 12.005 9.244 21.780", "Se 14.009 5.775 21.781", "Se 16.003 9.239 21.780", "Zn 12.025 6.943 22.656", "Zn 15.861 11.638 25.170", "Zn 18.008 7.921 25.172", "Zn 20.150 11.635 25.171", "Se 12.164 7.025 25.114", "Se 14.000 10.208 25.110", "Se 15.839 7.023 25.111", "Se 18.006 10.398 25.071"]}}, "notes_on_the_results": {"doubts": ["From either of two starts, a single point for PBEsol's value kept under half the moments of the state that it repeats, so it may be another magnetic state's.", "The narrow slab's relaxation reaches its held middle, whose bonds changed by up to 3.3% and whose forces reach 0.6 eV/Å. So a thicker slab may give a lower work.", "The narrow slab relaxed without the dipole correction, though its faces' levels differ by 4.5 eV. With it its ions would move a little, and those levels with them.", "The cut's two faces differ, and charge or a field can pass between them through so thin a slab. The work may then depend on its thickness. The rigid cut has no gap, as is usual for a polar cut, whose work may be much lower with a stepped cut in a larger cell than was searched."]}, "run_times": ["r²SCAN relaxation of the crystal, in VASP (2 atoms): 161 s on 16 vCPUs (AMD EPYC).", "a search of cuts and their faces on the learned potential PET-MAD (12 atoms): 127 s on 16 vCPUs (AMD EPYC).", "r²SCAN relaxation of a slab, in VASP (12 atoms): 546 s on 16 vCPUs (AMD EPYC).", "r²SCAN trial of moments, in VASP (12 atoms): 677 s on 16 vCPUs (AMD EPYC).", "r²SCAN relaxation of a slab, from a shake, in VASP (12 atoms): 542 s on 16 vCPUs (AMD EPYC).", "r²SCAN single point of the closed cell, in VASP, 2 runs (12 atoms): 28 to 103 s each on 16 vCPUs (AMD EPYC).", "r²SCAN single point of a slab, in VASP, 3 runs (12 atoms): 143 to 495 s each on 16 vCPUs (AMD EPYC).", "r²SCAN single point of a partly opened cut, in VASP, 10 runs (12 atoms): 167 to 1,172 s each on 16 vCPUs (AMD EPYC, Intel Xeon).", "PBEsol relaxation of the crystal, in VASP (2 atoms): 54 s on 16 vCPUs (AMD EPYC).", "PBEsol single point of the closed cell, in VASP (12 atoms): 38 s on 16 vCPUs (AMD EPYC).", "PBEsol single point of a slab, in VASP, 3 runs (12 atoms): 150 to 322 s each on 16 vCPUs (AMD EPYC).", "PBEsol single point of a partly opened cut, in VASP (12 atoms): 57 s on 16 vCPUs (Intel Xeon).", "r²SCAN+rVV10 single point of the closed cell, in VASP (12 atoms): 111 s on 16 vCPUs (Intel Xeon).", "r²SCAN+rVV10 single point of a slab, in VASP, 3 runs (12 atoms): 276 to 1,268 s each on 16 vCPUs (AMD EPYC).", "r²SCAN+rVV10 single point of a partly opened cut, in VASP (12 atoms): 154 s on 16 vCPUs (Intel Xeon).", "HSE06 single point of the closed cell, in VASP (12 atoms): 458 s on 32 vCPUs (AMD EPYC).", "HSE06 single point of a slab, in VASP, 3 runs (12 to 48 atoms): 1,460 to 13,337 s each on 32 vCPUs (AMD EPYC).", "a search of faces in a wider cell on the learned potential PET-MAD, 5 runs (24 to 48 atoms): 1,196 to 5,086 s each on 16 vCPUs (AMD EPYC, Intel Xeon).", "r²SCAN relaxation of a slab, in VASP, 4 runs (48 atoms): 1,140 to 3,158 s each on 32 vCPUs (AMD EPYC).", "r²SCAN trial of moments, in VASP, 2 runs (48 atoms): 1,969 to 2,130 s each on 32 vCPUs (AMD EPYC).", "r²SCAN relaxation of a slab, from a shake, in VASP (48 atoms): 1,979 s on 32 vCPUs (AMD EPYC).", "r²SCAN single point of a slab, in VASP, 4 runs (48 atoms): 736 to 3,582 s each on 32 vCPUs (AMD EPYC, Intel Xeon).", "PBEsol single point of a slab, in VASP, 2 runs (48 atoms): 1,114 to 1,270 s each on 32 vCPUs (AMD EPYC).", "r²SCAN+rVV10 single point of a slab, in VASP, 2 runs (48 atoms): 2,486 to 2,858 s each on 32 vCPUs (AMD EPYC, Intel Xeon).", "r²SCAN phonons and stiffness of the unstrained crystal, in VASP (32 atoms): 2,553 s on 32 vCPUs (AMD EPYC)."]}